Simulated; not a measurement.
{"material": "Al3Nb", "structure_type": "D022", "space_group": "I4/mmm (139)", "method": "Plane-wave PAW DFT, on a perfect, fully ordered crystal. r²SCAN, PBEsol and RPBE each relaxed it at 0 K within its space group, and searched its primitive cell for a lower electronic or magnetic state. Each keeps its own lattice. The main method is r²SCAN, whose lattice and moments any further method takes, with no such search. Spin–orbit coupling is left out unless it's named. The values are thermal means at 295 K over the interpolated bands' Fermi surface, of both spins. ρλ is the resistivity times the mean free path if every state has the same path, and at equal specularity and reflection a lower one usually means that walls and grain boundaries cost less. Its mean is that of the mean conductivity. The ballistic conductance is per area of the named plane. Sheets are counted in the double-zone scheme where the space group sticks bands together. These values have no lab check of their own.", "conventional_cell_by_method": {"r²SCAN": {"a_A": 3.8345, "c_A": 8.5786}, "PBEsol": {"a_A": 3.823, "c_A": 8.5681}, "RPBE": {"a_A": 3.8758, "c_A": 8.6829}}, "primitive_cell_in_r²SCAN": {"vectors_A": [[-1.9173, 1.9173, 4.2893], [1.9173, -1.9173, 4.2893], [1.9173, 1.9173, -4.2893]], "fractional_sites": [["Al", 0.5, 0.5, 0.0], ["Al", 0.25, 0.75, 0.5], ["Al", 0.75, 0.25, 0.5], ["Nb", 0.0, 0.0, 0.0]]}, "by_method": {"r²SCAN": {"rho_lambda_1e-16_ohm_m2": {"along a": 87.8, "along c": 62.9, "mean": 77.6}, "ballistic_conductance_1e15_S_m2": {"(001)": 0.101, "(100)": 0.0872, "(110)": 0.0855, "(101)": 0.0947, "(111)": 0.0909, "mean over all planes": 0.0967}, "area_of_both_spins_per_A2": 3.94, "mean_speed_1e5_m_s": 4.25, "states_per_eV_and_atom": 0.143}, "PBEsol": {"rho_lambda_1e-16_ohm_m2": {"along a": 80.0, "along c": 57.0, "mean": 70.5}, "ballistic_conductance_1e15_S_m2": {"(001)": 0.11, "(100)": 0.0955, "(110)": 0.0937, "(101)": 0.104, "(111)": 0.0998, "mean over all planes": 0.106}, "area_of_both_spins_per_A2": 4.34, "mean_speed_1e5_m_s": 4.18, "states_per_eV_and_atom": 0.153}, "RPBE": {"rho_lambda_1e-16_ohm_m2": {"along a": 83.9, "along c": 57.5, "mean": 72.8}, "ballistic_conductance_1e15_S_m2": {"(001)": 0.109, "(100)": 0.0918, "(110)": 0.0899, "(101)": 0.101, "(111)": 0.096, "mean over all planes": 0.103}, "area_of_both_spins_per_A2": 4.2, "mean_speed_1e5_m_s": 3.93, "states_per_eV_and_atom": 0.166}, "r²SCAN with spin–orbit coupling": {"rho_lambda_1e-16_ohm_m2": {"along a": 90.0, "along c": 69.8, "mean": 82.1}, "ballistic_conductance_1e15_S_m2": {"(001)": 0.0921, "(100)": 0.0845, "(110)": 0.0825, "(101)": 0.0902, "(111)": 0.0869, "mean over all planes": 0.0914}, "area_of_both_spins_per_A2": 3.72, "mean_speed_1e5_m_s": 3.88, "states_per_eV_and_atom": 0.141}, "LAK": {"rho_lambda_1e-16_ohm_m2": {"along a": 94.7, "along c": 60.3, "mean": 79.6}, "ballistic_conductance_1e15_S_m2": {"(001)": 0.105, "(100)": 0.0827, "(110)": 0.0806, "(101)": 0.0911, "(111)": 0.0866, "mean over all planes": 0.0942}, "area_of_both_spins_per_A2": 3.84, "mean_speed_1e5_m_s": 4.02, "states_per_eV_and_atom": 0.151}, "TASK": {"rho_lambda_1e-16_ohm_m2": {"along a": 89.1, "along c": 69.2, "mean": 81.3}, "ballistic_conductance_1e15_S_m2": {"(001)": 0.0932, "(100)": 0.0848, "(110)": 0.0837, "(101)": 0.091, "(111)": 0.0881, "mean over all planes": 0.0922}, "area_of_both_spins_per_A2": 3.76, "mean_speed_1e5_m_s": 4.66, "states_per_eV_and_atom": 0.124}, "HSE06": {"rho_lambda_1e-16_ohm_m2": {"along a": 96.8, "along c": 91.9, "mean": 95.1}, "ballistic_conductance_1e15_S_m2": {"(001)": 0.0721, "(100)": 0.0759, "(110)": 0.0752, "(101)": 0.0794, "(111)": 0.0779, "mean over all planes": 0.0789}, "area_of_both_spins_per_A2": 3.21, "mean_speed_1e5_m_s": 5.29, "states_per_eV_and_atom": 0.0825}}, "mean_rho_lambda": {"range_across_methods_as_percent_of_their_mean": 31.0, "over_copper's_in_the_same_functional": {"r²SCAN": 11.8, "PBEsol": 10.8, "RPBE": 10.5, "r²SCAN with spin–orbit coupling": 12.5, "LAK": 12.1, "TASK": 12.4, "HSE06": 14.4}}, "sheets_in_r²SCAN_at_0_K_with_at_least_1_percent_of_the_area": [{"copies": 1, "form": "closed, around electrons", "percent_of_the_area": 42.0, "mean_speed_1e5_m_s": 5.86}, {"copies": 1, "form": "closed, around holes", "percent_of_the_area": 39.0, "mean_speed_1e5_m_s": 3.75}, {"copies": 4, "form": "closed, around holes", "percent_of_the_area": 19.0, "mean_speed_1e5_m_s": 0.836}], "percent_of_the_projected_states_within_0.1_eV_of_the_Fermi_level_in_r²SCAN": {"Al p": 10, "Al d": 4, "Nb d": 84}, "run_times": ["r²SCAN relaxation of the crystal, with a search for lower electronic states, in the DFT code (4 atoms): 173 s on 16 vCPUs (AMD EPYC).", "PBEsol relaxation of the crystal, with a search for lower electronic states, in the DFT code (4 atoms): 68 s on 32 vCPUs (AMD EPYC).", "RPBE relaxation of the crystal, with a search for lower electronic states, in the DFT code (4 atoms): 71 s on 32 vCPUs (AMD EPYC).", "r²SCAN Fermi surface, in the DFT code (4 atoms): 12 s on 16 vCPUs (AMD EPYC).", "PBEsol Fermi surface, in the DFT code (4 atoms): 7 s on 16 vCPUs (AMD EPYC).", "RPBE Fermi surface, in the DFT code (4 atoms): 7 s on 16 vCPUs (AMD EPYC).", "r²SCAN with spin–orbit coupling Fermi surface, in the DFT code (4 atoms): 23 s on 16 vCPUs (AMD EPYC).", "LAK Fermi surface, in the DFT code (4 atoms): 10 s on 16 vCPUs (AMD EPYC).", "TASK Fermi surface, in the DFT code (4 atoms): 10 s on 16 vCPUs (AMD EPYC).", "HSE06 Fermi surface, in the DFT code (4 atoms): 15 s on 16 vCPUs (AMD EPYC)."]}